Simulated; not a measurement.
{"property": "local vibrational modes of a defect", "host": "monoclinic ZrO₂", "formula": "ZrO2", "defect": "Si on a site of Zr paired with Sr on a site of Zr", "symbol": "Si_Zr–Sr_Zr", "charge": "-2", "space_group_of_the_host": "P2_1/c", "series": ["Local modes of Si on a site of Zr paired with another defect, in monoclinic ZrO₂", "Local modes of Si_Zr–Sr_Zr in monoclinic ZrO₂, by charge", "Local modes of Si_Zr–Sr_Zr(-2) across hosts"], "method": "Every value is calculated by DFT, and not measured, in the plane-wave PAW program VASP 6.6.1, and is in the meta-GGA r²SCAN unless it's under another method's name. The cell has 72 sites, on the lattice of r²SCAN in our DFT code, with one mean-value k-point, a cutoff of 500 eV and the PAW files O_GW_new, Si, Sr_sv_GW and Zr_sv_GW. Its charge has a uniform background, and its forces no correction for that. Each run began with a rough one in PBEsol, from neutral atoms, whose mismatch in charge can set off a BRMIX warning there. The form and spin that it starts from were the lowest at this charge in HSE06, in a search of many sites, shapes and spins in our DFT code, on an earlier build, in which this charge is stable for some Fermi levels. That leaves out states whose carrier spreads into the host's bands. Such a search misses a lower form in about 4% of cases. r²SCAN relaxed that start, and moved the light atom (Si#1) by ±0.02 Å along three axes. The other force constants began as the perfect supercell's in r²SCAN, with guessed springs for new bonds. Those that a local mode needs were then calculated, by further moves along it, until at least 95% of it lay along calculated moves. That analysis is by our own code. To compare methods, the screened hybrid HSE06 and the GGAs PBEsol and RPBE were each set to relax the defect in that cell, and to move it there along the highest of those modes, up to three (only the highest of a degenerate set), allowing for a small change in their shape. All keep that one lattice. Each method's own would change its values. There is no dispersion term, spin–orbit coupling, temperature or zero-point expansion of the lattice.", "lab_check": "For modes of heavier atoms, r²SCAN passed a check against 45 measured lines in semiconductors, with none in an oxide. It found no mode for one. Its harmonic values of the rest were 2.0% off on average and 9% at worst, and its changes between defects in one host were 8% off, with the right sign in 269 of the 270 that were over 3%. HSE06 was about 2% off, and PBEsol and RPBE 3 to 4% too low. Over both H and heavier atoms, 45 isotope shifts were 4.6% off. Most of the measured lines were read in abstracts, reviews and tables, and no mode in a gap of the host's bands was among them.", "known_error": "In 95 defects in oxides, nitrides and other crystals with wide gaps, a cell of about twice this size changed local modes by 0.5% on average and 2.6% at most, but for one that relaxed otherwise. A 2×2×2 k-mesh changed those of about 120 defects by 0.2% on average and 3% at most. Harder PAW files at 950 eV changed 115 defects' modes by 0.5% on average and 7% at most. Moving every atom changed three defects' by at most 0.2%. A mode near a band's edge can count as local in one cell and not in another, and one can be missed if it's weakly localised, above all in a gap, or if it lies mostly on a displaced neighbour. Under 1,000 cm⁻¹ HSE06's values, which come from its forces, are now and then rough. ", "definitions": "A local mode here lies outside the perfect crystal's phonon bands (over 1% above their top, or in a gap and 2.5% clear of them), and has at least 30% of its kinetic energy on the light atoms and their neighbours. The defect's other atoms may have modes of their own, which are given apart, and only where they were calculated and lie over 2% above the bands. The point group is that of the atoms within about 3 Å of the defect, to 0.05 Å. Modes that it makes degenerate are given as one, at their mean, since the cell's shape and its k-points can split them, and can lower the point group too. Wavenumbers are harmonic unless they're called anharmonic, and are for each element's commonest isotope. Whether a mode shows in infrared absorption or Raman scattering isn't calculated. A light atom's force constants and own wavenumbers are with every other atom held, along its three principal axes, and aren't lines of a spectrum. Its quartiles are those of the wavenumbers among which its kinetic energy along that axis is shared once all atoms move. Inside the host's bands these are rough, since they rest mostly on the perfect crystal's force constants, and are no sharp lines. A small v is a vacancy.", "notes": ["In the search r²SCAN preferred a somewhat different structure, so in r²SCAN this one may be metastable."], "structure_in_r²SCAN": {"shape": "One Si lies 0.85 Å from a 7-fold site of Zr, with 4 O at 1.61 to 1.67 Å. One Sr lies on a 7-fold site of Zr, with 7 O at 2.26 to 2.61 Å. Those two atoms are 3.96 Å apart.", "point_group": "C1", "atoms_Å": {"Si#1": "0.000 0.000 0.000", "O#2": "-0.863 1.359 0.007", "O#3": "-0.630 -0.978 1.144", "O#4": "-0.571 -0.530 -1.462", "O#5": "1.597 -0.385 -0.312", "Sr#6": "-2.272 3.139 0.814"}, "largest_force_left_eV/Å": 0.007}, "electrons_in_r²SCAN": {"net_spin_μB": 0, "least_gap_within_one_spin_at_the_k_point_eV": 4.39, "energies_of_other_net_spins_above_it_unrelaxed_eV": {"2 μB": 4.41}}, "top_of_the_host's_phonon_bands_in_r²SCAN": "806 cm⁻¹, from the force constants of a perfect cell of 144 sites. Those lack the long-range field of the longest longitudinal optical waves, which may lie higher, or in a gap. Without that field a gap among the optical bands can also close, and a mode in it then isn't listed.", "local_modes": [{"r²SCAN_wavenumber_cm⁻¹": 985, "degeneracy": 1, "lies": "22% above the host's phonon bands", "motion": "It mainly stretches O#2–Si#1.", "shares_of_its_kinetic_energy": {"O#2": 0.55, "Si#1": 0.39, "O#5": 0.03}, "moves_for_a_longest_of_1": {"Si#1": "0.38 -0.51 0.06", "O#2": "-0.48 0.87 0.08", "O#3": "0.03 0.07 -0.08", "O#4": "-0.03 -0.06 -0.14", "O#5": "-0.21 0.07 0.01"}, "changes_of_bonds_with_those_moves": {"Si#1–O#2": 1.63, "Si#1–O#3": -0.31, "Si#1–O#4": 0.18, "Si#1–O#5": -0.68}, "isotopes_in_r²SCAN": [{"change": "³⁰Si in place of ²⁸Si at Si#1", "wavenumber_cm⁻¹": 973, "shift_cm⁻¹": -12.6}, {"change": "¹⁸O in place of ¹⁶O at O#2", "wavenumber_cm⁻¹": 957, "shift_cm⁻¹": -28.6}], "by_method_cm⁻¹": {"r²SCAN": 985, "HSE06": 992, "PBEsol": 955, "RPBE": 965}, "methods'_range_as_%_of_their_mean": 3.9}, {"r²SCAN_wavenumber_cm⁻¹": 920, "degeneracy": 1, "lies": "14% above the host's phonon bands", "motion": "It mainly stretches O#3–Si#1.", "shares_of_its_kinetic_energy": {"O#3": 0.6, "Si#1": 0.3}, "moves_for_a_longest_of_1": {"Si#1": "0.24 0.18 -0.44", "O#2": "-0.09 0.14 0.00", "O#3": "-0.34 -0.61 0.72", "O#4": "0.04 0.05 0.11", "O#5": "-0.10 0.01 0.03"}, "changes_of_bonds_with_those_moves": {"Si#1–O#2": 0.14, "Si#1–O#3": 1.51, "Si#1–O#4": -0.37, "Si#1–O#5": -0.38}, "isotopes_in_r²SCAN": [{"change": "³⁰Si in place of ²⁸Si at Si#1", "wavenumber_cm⁻¹": 911, "shift_cm⁻¹": -8.9}, {"change": "¹⁸O in place of ¹⁶O at O#3", "wavenumber_cm⁻¹": 892, "shift_cm⁻¹": -27.8}], "by_method_cm⁻¹": {"r²SCAN": 920, "HSE06": 928, "PBEsol": 893, "RPBE": 894}, "methods'_range_as_%_of_their_mean": 3.9}, {"r²SCAN_wavenumber_cm⁻¹": 864, "degeneracy": 1, "lies": "7% above the host's phonon bands", "motion": "It mainly stretches O#4–Si#1.", "shares_of_its_kinetic_energy": {"O#4": 0.64, "Si#1": 0.18, "O#3": 0.06, "O#5": 0.06}, "moves_for_a_longest_of_1": {"Si#1": "0.03 0.25 0.32", "O#2": "-0.05 0.10 0.02", "O#3": "-0.10 -0.20 0.21", "O#4": "-0.20 -0.46 -0.87", "O#5": "0.28 -0.09 -0.04"}, "changes_of_bonds_with_those_moves": {"Si#1–O#3": 0.25, "Si#1–O#4": 1.35, "Si#1–O#5": 0.38}, "isotopes_in_r²SCAN": [{"change": "³⁰Si in place of ²⁸Si at Si#1", "wavenumber_cm⁻¹": 859, "shift_cm⁻¹": -5.4}, {"change": "¹⁸O in place of ¹⁶O at O#4", "wavenumber_cm⁻¹": 834, "shift_cm⁻¹": -30.4}], "by_method_cm⁻¹": {"r²SCAN": 864, "HSE06": 877, "PBEsol": 835, "RPBE": 836}, "methods'_range_as_%_of_their_mean": 5.0}], "light_atoms_in_r²SCAN": [{"atom": "Si#1", "neighbours_Å": {"O#2": 1.61, "O#3": 1.632, "O#4": 1.657, "O#5": 1.672}, "principal_axes": [{"axis": "0.67 -0.74 0.08", "force_constant_eV/Å²": 52.2, "own_wavenumber_cm⁻¹": 712, "quartiles_cm⁻¹": [380, 590, 990]}, {"axis": "0.36 0.23 -0.90", "force_constant_eV/Å²": 42.3, "own_wavenumber_cm⁻¹": 641, "quartiles_cm⁻¹": [350, 550, 920]}, {"axis": "-0.65 -0.63 -0.43", "force_constant_eV/Å²": 30.7, "own_wavenumber_cm⁻¹": 546, "quartiles_cm⁻¹": [220, 410, 790]}]}], "bonds_by_method_Å": {"mean from Si#1 to O#2, O#3, O#4 and O#5": {"r²SCAN": 1.643, "HSE06": 1.64, "PBEsol": 1.655, "RPBE": 1.656}}, "host_crystal": {"primitive_cell_Å": ["5.1534 0.0000 -0.0098", "0.0000 5.2249 0.0000", "-0.8617 0.0000 5.2606"], "supercell_matrices": {"72 sites": [[-1, 1, 1], [-1, -1, 1], [1, 0, 2]]}}, "run_times": ["r²SCAN relaxation, force constants and local modes, in VASP, in the small cell (72 atoms): 4,156 s on 16 vCPUs (AMD EPYC).", "HSE06 relaxation and displacements, in VASP, in the small cell (72 atoms): 4,279 s on 32 vCPUs (AMD EPYC).", "PBEsol relaxation and displacements, in VASP, in the small cell (72 atoms): 698 s on 16 vCPUs (AMD EPYC).", "RPBE relaxation and displacements, in VASP, in the small cell (72 atoms): 745 s on 16 vCPUs (AMD EPYC).", "r²SCAN single point at another spin, in VASP, in the small cell (72 atoms): 237 s on 16 vCPUs (AMD EPYC)."]}